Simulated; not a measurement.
{"material": "Fm-3m CoSi₂(111) on P-43m Cu₃NbSe₄(110)", "family": "metals on semiconductors and insulators", "design": {"substrate": "Cu3NbSe4", "film": "CoSi2", "fit": 1}, "method": "One abrupt interface between two stoichiometric slabs in vacuum, at 0 K, with the film strained to the substrate. Indices are on the axes of each space group's standard setting. Each crystal was relaxed beforehand in r²SCAN+rVV10 in VASP. The learned potential PET-MAD ranked its faces and endings, and with D3 chose the arrangement, and but for magnetic metals and some other magnets set the film's thinning and inner displacements and each slab's far face, which DFT holds as they are. r²SCAN+rVV10 in our DFT code (PAW, 480 eV, dipole correction) relaxed up to 6 Å on each side of the interface, and the same atoms of each slab alone, for up to three pairs of endings. The values are those of the pair with the highest work of separation less the cost of its two cuts, which is the potential's less what the bare slabs gain in DFT. Band edges are those of the unstrained bulk crystals in HSE06, plus any spin–orbit shift from r²SCAN in VASP, lined up by the atoms' potentials in each slab's middle, and followed to the interface along any field there.", "check_against_measurements": {"summary": "The barriers were compared with published measurements on 249 pairs, whatever face was measured and with a pair's two barriers related by its measured gap, and were 0.45 eV off for electrons and 0.53 for holes (root mean square), with the largest misses on wide gaps. Their differences between two substrates under one metal beat predicting none, though for electrons only narrowly without the gaps of over 5 eV, but those between two metals on one substrate didn't: they were 0.44 eV off against 0.38, though 70% of those measured at 0.2 eV or more had the right sign. The works were compared with those of 62 pairs, mostly from liquid drops on ceramics or glass and then raised by 28% (the median by which the solid metals' calculated surface energies exceed their liquids' measured surface tensions), and were 0.76 J/m² too high on average, most of all on nitrides, SiC and diamond, and their differences were worse than predicting none (1.04 against 0.54 J/m²). The dipole is unchecked. Where two metals' barriers were calculated to differ by 0.65 eV or more, the measured difference was typically a third of that, so a ranking of metals is the calculation's, and may not hold in real contacts. The 25 electron barriers that were calculated at 0.6 eV or less, with 1.5 eV or more for holes, were 0.5 eV too low on average. About a fifth of the library was added after this comparison: most of its magnets, ordered alloys and semimetals, every crystal of over 24 atoms, and those with Pr, Nd or a noble gas. Eleven electron barriers with those metals, seven of them Cr's, were then 0.77 eV off, or 0.43 without Cr on BN, which was 2.2 eV too low. Three more were stopped unfinished.", "properties": {"electron barrier": {"bar": "missed, with an error in a change of substrate of 0.63 eV, against a bar of 0.40 and 1.31 for predicting no change", "least_change_taken_as_resolved": "0.65 eV"}, "hole barrier": {"bar": "missed, with an error in a change of substrate of 0.80 eV, against a bar of 0.40 and 1.71 for predicting no change", "least_change_taken_as_resolved": "0.8 eV"}}, "failed": {"a barrier's change between two metals on one substrate": "an error of 0.44 eV, against a bar of 0.40 and 0.38 for predicting no change", "work of separation": "an error in a change of 1.04 J/m², against a bar of 0.45 and 0.54 for predicting no change"}}, "known_limit": "Against measurements of liquid metals on crystals with a gap, this method's works of separation did worse than predicting no change. They are those of ideal, clean faces, and can be many times the measured ones, above all on diamond, SiC and nitrides.", "warnings": ["Nothing tests how far the two crystals would react in time, or whether this interface could be grown. Other faces, endings or oxygen contents can give very different values."], "caution": "Some of these results are doubtful; see the notes after them.", "substrate": {"formula": "Cu3NbSe4", "space_group": "P-43m", "lattice_lengths_A": [5.622, 5.622, 5.622], "face": "(110)", "cells_in_the_ending": 1, "outer_planes_before_relaxing": "CuSe, CuNbSe₂ at 2.0 Å (the cut goes through a plane of Cu₂Se₂, and leaves it partly filled, with CuSe)", "on_the_relaxed_bare_face": "each element's outermost atom lies at a depth of 0.0 Å for Se, 0.4 Å for Cu and 2.0 Å for Nb", "hse06_gap_eV": 2.15, "r2scan_rvv10_gap_without_spin_orbit_coupling_eV": 1.51, "spin_orbit_coupling_included": true, "bare_ionisation_energy_eV": 5.36, "bare_electron_affinity_eV": 3.22}, "film": {"formula": "CoSi2", "space_group": "Fm-3m", "lattice_lengths_A": [5.308, 5.308, 5.308], "face": "(111)", "cells_in_the_ending": 1, "outer_planes_before_relaxing": "Si, Co at 0.8 Å, Si at 1.5 Å", "on_the_relaxed_bare_face": "each element's outermost atom lies at a depth of 0.0 Å for Si and 0.7 Å for Co", "note": "The lattice lengths are the unstrained crystal's, and the bare levels the strained film's.", "bare_work_function_eV": 5.22}, "fit": "11 cells of CoSi₂(111) on 3 of Cu₃NbSe₄(110), with [2-31] along [1-11], in 134.1 Å² and 276 atoms; the film is strained by +3.2% and −3.2% in the plane and +0.5% along its normal", "values": {"electron_barrier_eV": 0.83, "hole_barrier_eV": 1.32, "work_of_separation_J_per_m2": 0.97, "shortest_distance_across_A": 2.3, "interface_dipole_eV": 1.18}, "standard_errors": {}, "definitions": {"electron_barrier_eV": "The substrate's conduction edge less the Fermi level.", "hole_barrier_eV": "The Fermi level less the substrate's valence edge.", "work_of_separation_J_per_m2": "The energy to part the interface into two relaxed slabs, with the film still strained.", "shortest_distance_across_A": "The shortest distance between an atom of the substrate and one of the film.", "interface_dipole_eV": "How far joining raises the film's levels against the substrate's, from where a common vacuum level puts them."}, "search": ["the learned potential PET-MAD, with D3's dispersion, relaxed 32 placings, and has a work of separation of 1.02 J/m² for this one", "Cu₃NbSe₄ ends, before relaxing and in one cell of its face, in CuSe, CuNbSe₂ at 2.0 Å (the cut goes through a plane of Cu₂Se₂, and leaves it partly filled, with CuSe)", "CoSi₂ ends, before relaxing and in one cell of its face, in Si, Co at 0.8 Å, Si at 1.5 Å"], "other_endings": [], "bonding": "shortest distance across 2.30 Å (Co–Cu, the film's atom first); contacts within 1.17 times their covalent radii and 0.7 Å of both atoms' shortest: Co–Cu 3.7 per nm² at 2.30–2.71 Å, Si–Cu 6.7 per nm² at 2.39–2.76 Å, Co–Se 2.2 per nm² at 2.39–2.54 Å, Si–Se 2.2 per nm² at 2.43–2.49 Å", "structure": {"cell_A": [[5.622, 7.951, 0.0], [-11.245, 7.951, 0.0], [0.0, 0.0, 50.4]], "symbols": "Se Cu Cu Nb Se Se Se Cu Cu Se Cu Nb Se Se Se Cu Cu Se Cu Nb Se Se Se Cu Cu Se Cu Nb Se Se Se Cu Cu Se Cu Nb Se Se Se Cu Cu Se Cu Nb Se Se Cu Se Se Cu Cu Nb Se Se Se Cu Cu Se Cu Nb Se Se Se Cu Cu Se Cu Nb Se Se Se Cu Cu Se Cu Nb Se Se Se Cu Cu Se Cu Nb Se Se Se Cu Cu Se Cu Nb Se Se Cu Se Se Cu Cu Nb Se Se Se Cu Cu Se Cu Nb Se Se Se Cu Cu Se Cu Nb Se Se Se Cu Cu Se Cu Nb Se Se Se Cu Cu Se Cu Nb Se Se Se Cu Cu Se Cu Nb Se Se Cu Se Si Co Si Si Co Si Si Co Si Si Co Si Si Co Si Si Co Si Si Co Si Si Co Si Si Co Si Si Co Si Si Co Si Si Co Si Si Co Si Si Co Si Si Co Si Si Co Si Si Co Si Si Co Si Si Co Si Si Co Si Si Co Si Si Co Si Si Co Si Si Co Si Si Co Si Si Co Si Si Co Si Si Co Si Si Co Si Si Co Si Si Co Si Si Co Si Si Co Si Si Co Si Si Co Si Si Co Si Si Co Si Si Co Si Si Co Si Si Co Si Si Co Si Si Co Si Si Co Si Si Co Si", "substrate_atoms": 144, "positions_from_the_learned_potential_A": [[-6.95, 8.19, 7.22], [-2.57, 10.07, 7.71], [0.01, 0.03, 9.24], [-8.43, 7.94, 9.19], [-4.24, 10.01, 9.33], [-4.23, 13.95, 9.19], [-1.4, 11.93, 11.2], [-2.86, 13.9, 11.18], [-2.77, 9.91, 11.25], [-7.04, 7.91, 11.2], [-5.62, 11.93, 13.2], [-2.81, 11.93, 13.2], [-4.23, 13.93, 13.2], [-4.23, 9.93, 13.2], [-1.4, 7.95, 15.17], [-2.81, 9.94, 15.19], [-2.81, 13.91, 15.19], [-1.4, 11.93, 15.2], [-5.62, 7.95, 17.18], [-2.81, 7.95, 17.18], [-4.23, 9.95, 17.18], [-4.23, 13.9, 17.18], [-1.4, 11.93, 19.15], [-2.81, 13.91, 19.16], [-2.81, 9.94, 19.16], [-1.4, 7.95, 19.18], [-5.62, 11.93, 21.15], [-2.81, 11.93, 21.15], [-4.23, 13.93, 21.15], [-4.23, 9.93, 21.15], [-1.4, 7.95, 23.13], [-2.81, 9.94, 23.14], [-2.81, 13.91, 23.14], [-1.4, 11.93, 23.15], [-5.62, 7.95, 25.13], [-2.81, 7.95, 25.13], [-4.23, 9.95, 25.13], [-4.23, 13.9, 25.13], [-1.44, 11.95, 27.02], [-8.41, 5.96, 27.05], [-2.8, 9.96, 27.12], [-1.37, 7.96, 27.11], [-5.47, 11.78, 28.76], [-2.75, 12.01, 29.1], [-4.33, 13.91, 28.88], [-3.99, 9.93, 29.19], [-3.49, 14.0, 31.06], [-1.13, 12.67, 30.89], [4.3, 8.19, 7.22], [-8.19, 10.07, 7.71], [0.01, 7.99, 9.24], [2.81, 7.94, 9.19], [1.38, 2.06, 9.33], [1.4, 6.0, 9.19], [-7.02, 11.93, 11.2], [2.76, 5.95, 11.18], [-8.39, 9.91, 11.25], [4.21, 7.91, 11.2], [-0.0, 3.98, 13.2], [2.81, 3.98, 13.2], [1.4, 5.98, 13.2], [1.4, 1.98, 13.2], [-7.02, 7.95, 15.17], [-8.43, 9.94, 15.19], [2.81, 5.96, 15.19], [-7.02, 11.93, 15.2], [0.0, 0.0, 17.18], [-8.43, 7.95, 17.18], [1.4, 2.0, 17.18], [1.4, 5.95, 17.18], [-7.02, 11.93, 19.15], [2.81, 5.96, 19.16], [-8.43, 9.94, 19.16], [-7.02, 7.95, 19.18], [0.0, 3.98, 21.15], [-8.43, 11.93, 21.15], [1.4, 5.98, 21.15], [-9.85, 9.93, 21.15], [-7.02, 7.95, 23.13], [-8.43, 9.94, 23.14], [2.81, 5.96, 23.14], [-7.02, 11.93, 23.15], [0.0, 0.0, 25.13], [-8.43, 7.95, 25.13], [1.4, 2.0, 25.13], [1.4, 5.95, 25.13], [-7.12, 11.89, 27.07], [2.75, 5.95, 27.19], [-8.5, 9.91, 27.14], [-7.01, 7.95, 27.12], [0.09, 3.86, 29.01], [-8.36, 11.81, 29.19], [1.49, 5.87, 29.31], [-9.75, 9.85, 29.19], [2.58, 5.62, 31.58], [-6.59, 11.72, 30.96], [-1.33, 8.19, 7.22], [-2.57, 2.12, 7.71], [-5.62, 7.99, 9.24], [-2.81, 7.94, 9.19], [1.38, 10.01, 9.33], [-4.23, 6.0, 9.19], [-1.4, 3.98, 11.2], [-2.86, 5.95, 11.18], [-2.77, 1.96, 11.25], [-1.41, 7.91, 11.2], [0.0, 11.93, 13.2], [-2.81, 3.98, 13.2], [-4.23, 5.98, 13.2], [1.4, 9.93, 13.2], [4.23, 7.95, 15.17], [2.81, 9.94, 15.19], [-2.81, 5.96, 15.19], [-1.4, 3.98, 15.2], [-0.0, 7.95, 17.18], [2.81, 7.95, 17.18], [1.4, 9.95, 17.18], [-4.23, 5.95, 17.18], [-1.4, 3.98, 19.15], [-2.81, 5.96, 19.16], [2.81, 9.94, 19.16], [4.23, 7.95, 19.18], [-0.0, 11.93, 21.15], [-2.81, 3.98, 21.15], [-4.23, 5.98, 21.15], [1.4, 9.93, 21.15], [4.23, 7.95, 23.13], [2.81, 9.94, 23.14], [-2.81, 5.96, 23.14], [-1.4, 3.98, 23.15], [-0.0, 7.95, 25.13], [2.81, 7.95, 25.13], [1.4, 9.95, 25.13], [-4.23, 5.95, 25.13], [-1.35, 3.93, 27.09], [-2.68, 5.93, 27.02], [2.8, 9.94, 27.09], [4.2, 7.94, 27.14], [-5.56, 4.09, 28.84], [-2.83, 3.96, 29.04], [-4.15, 6.06, 28.95], [1.33, 10.01, 29.0], [-3.25, 6.2, 31.08], [-1.43, 3.48, 31.0], [-7.57, 6.23, 43.18], [-6.69, 8.18, 42.56], [-5.29, 6.51, 41.77], [-6.71, 8.17, 40.26], [-5.3, 6.5, 39.47], [-7.47, 6.29, 38.69], [-5.29, 6.5, 37.18], [-7.45, 6.27, 36.39], [-6.56, 8.24, 35.62], [-7.47, 6.29, 34.12], [-6.57, 8.21, 33.32], [-5.11, 6.64, 32.68], [-1.44, 10.57, 43.18], [-6.18, 4.56, 42.56], [0.84, 10.84, 41.77], [-6.2, 4.55, 40.26], [0.83, 10.84, 39.47], [-1.34, 10.62, 38.69], [0.85, 10.86, 37.18], [-1.32, 10.67, 36.39], [-6.04, 4.64, 35.56], [-1.35, 10.66, 34.11], [-6.06, 4.63, 33.19], [0.97, 10.87, 32.72], [-4.51, 8.4, 43.18], [-3.62, 10.35, 42.56], [-2.23, 8.68, 41.77], [-3.64, 10.34, 40.26], [-2.24, 8.67, 39.47], [-4.41, 8.46, 38.69], [-2.22, 8.7, 37.18], [-4.39, 8.45, 36.42], [-3.51, 10.42, 35.65], [-4.37, 8.45, 34.16], [-3.54, 10.4, 33.38], [-2.13, 8.77, 32.7], [2.14, 9.12, 43.18], [-2.6, 3.12, 42.56], [-1.21, 1.45, 41.77], [-2.62, 3.11, 40.26], [-1.22, 1.44, 39.47], [2.24, 9.18, 38.69], [-1.2, 1.46, 37.18], [2.27, 9.19, 36.37], [-2.47, 3.19, 35.6], [2.28, 9.19, 34.09], [-2.46, 3.19, 33.25], [-1.03, 1.44, 32.73], [-0.93, 6.95, 43.18], [-0.04, 8.9, 42.56], [1.35, 7.23, 41.77], [-0.06, 8.89, 40.26], [1.34, 7.23, 39.47], [-0.83, 7.01, 38.69], [1.36, 7.26, 37.19], [-0.81, 7.04, 36.42], [0.08, 9.0, 35.62], [-0.79, 7.07, 34.16], [0.05, 9.0, 33.32], [1.39, 7.36, 32.68], [-4.0, 4.78, 43.18], [-3.11, 6.73, 42.56], [-1.72, 5.06, 41.77], [-3.13, 6.72, 40.26], [-1.73, 5.06, 39.47], [-3.9, 4.84, 38.69], [-1.71, 5.08, 37.18], [-3.88, 4.85, 36.36], [-2.97, 6.8, 35.63], [-3.88, 4.85, 34.08], [-2.96, 6.8, 33.32], [-1.53, 5.22, 32.72], [-5.53, 15.63, 43.18], [0.98, 1.67, 42.56], [-8.87, 7.95, 41.77], [0.96, 1.66, 40.26], [-8.88, 7.95, 39.47], [-5.43, 15.68, 38.69], [-8.86, 7.96, 37.18], [-5.42, 15.69, 36.42], [1.1, 1.74, 35.64], [-5.41, 15.68, 34.16], [1.09, 1.7, 33.37], [-8.75, 8.0, 32.65], [2.65, 5.51, 43.18], [3.54, 7.45, 42.56], [-6.32, 13.74, 41.77], [3.52, 7.45, 40.26], [-6.33, 13.73, 39.47], [2.75, 5.56, 38.69], [-6.31, 13.74, 37.19], [2.77, 5.59, 36.42], [3.66, 7.53, 35.59], [2.75, 5.58, 34.19], [3.62, 7.47, 33.23], [-6.15, 13.86, 32.69], [-0.42, 3.34, 43.18], [0.47, 5.29, 42.56], [1.86, 3.62, 41.77], [0.45, 5.28, 40.26], [1.85, 3.61, 39.47], [-0.32, 3.4, 38.69], [1.87, 3.63, 37.18], [-0.31, 3.42, 36.4], [0.58, 5.38, 35.65], [-0.29, 3.41, 34.15], [0.6, 5.39, 33.38], [1.86, 3.64, 32.77], [-5.02, 12.01, 43.18], [-4.13, 13.96, 42.56], [-2.74, 12.29, 41.77], [-4.15, 13.95, 40.26], [-2.75, 12.29, 39.47], [-4.92, 12.07, 38.69], [-2.76, 12.3, 37.19], [-4.93, 12.08, 36.4], [-4.01, 14.02, 35.64], [-4.97, 12.08, 34.14], [-4.06, 14.02, 33.35], [-2.76, 12.32, 32.73], [-8.08, 9.84, 43.18], [-7.2, 11.79, 42.56], [-5.81, 10.12, 41.77], [-7.22, 11.78, 40.26], [-5.82, 10.12, 39.47], [-7.98, 9.9, 38.69], [-5.8, 10.12, 37.18], [-7.96, 9.91, 36.39], [-7.1, 11.86, 35.61], [-7.96, 9.9, 34.1], [-7.15, 11.89, 33.28], [-5.67, 10.12, 32.74]], "relaxed_positions_A": [[-6.95, 8.19, 7.22], [-2.57, 10.07, 7.71], [0.01, 0.03, 9.24], [-8.43, 7.94, 9.19], [-4.24, 10.01, 9.33], [-4.23, 13.95, 9.19], [-1.4, 11.93, 11.2], [-2.86, 13.9, 11.18], [-2.77, 9.91, 11.25], [-7.04, 7.91, 11.2], [-5.62, 11.93, 13.2], [-2.81, 11.93, 13.2], [-4.23, 13.93, 13.2], [-4.23, 9.93, 13.2], [-1.4, 7.95, 15.17], [-2.81, 9.94, 15.19], [-2.81, 13.91, 15.19], [-1.4, 11.93, 15.2], [-5.62, 7.95, 17.18], [-2.81, 7.95, 17.18], [-4.23, 9.95, 17.18], [-4.23, 13.9, 17.18], [-1.4, 11.93, 19.15], [-2.81, 13.91, 19.16], [-2.81, 9.94, 19.16], [-1.4, 7.95, 19.18], [-5.62, 11.93, 21.15], [-2.81, 11.93, 21.15], [-4.23, 13.93, 21.15], [-4.23, 9.93, 21.15], [-1.4, 7.95, 23.13], [-2.81, 9.94, 23.14], [-2.81, 13.91, 23.14], [-1.4, 11.93, 23.15], [-5.62, 7.95, 25.13], [-2.81, 7.95, 25.13], [-4.23, 9.95, 25.13], [-4.23, 13.9, 25.13], [-1.45, 11.98, 27.01], [-8.42, 5.99, 27.07], [-2.78, 9.97, 27.11], [-1.36, 7.97, 27.11], [-5.51, 11.8, 28.86], [-2.76, 12.04, 29.12], [-4.39, 13.92, 28.86], [-3.99, 9.96, 29.14], [-3.84, 13.99, 31.1], [-1.14, 12.62, 30.88], [4.3, 8.19, 7.22], [-8.19, 10.07, 7.71], [0.01, 7.99, 9.24], [2.81, 7.94, 9.19], [1.38, 2.06, 9.33], [1.4, 6.0, 9.19], [-7.02, 11.93, 11.2], [2.76, 5.95, 11.18], [-8.39, 9.91, 11.25], [4.21, 7.91, 11.2], [0.0, 3.98, 13.2], [2.81, 3.98, 13.2], [1.4, 5.98, 13.2], [1.4, 1.98, 13.2], [-7.02, 7.95, 15.17], [-8.43, 9.94, 15.19], [2.81, 5.96, 15.19], [-7.02, 11.93, 15.2], [0.0, 0.0, 17.18], [-8.43, 7.95, 17.18], [1.4, 2.0, 17.18], [1.4, 5.95, 17.18], [-7.02, 11.93, 19.15], [2.81, 5.96, 19.16], [-8.43, 9.94, 19.16], [-7.02, 7.95, 19.18], [0.0, 3.98, 21.15], [-8.43, 11.93, 21.15], [1.4, 5.98, 21.15], [-9.85, 9.93, 21.15], [-7.02, 7.95, 23.13], [-8.43, 9.94, 23.14], [2.81, 5.96, 23.14], [-7.02, 11.93, 23.15], [0.0, 0.0, 25.13], [-8.43, 7.95, 25.13], [1.4, 2.0, 25.13], [1.4, 5.95, 25.13], [-7.09, 11.89, 27.08], [2.78, 5.95, 27.2], [-8.49, 9.93, 27.11], [-7.02, 7.97, 27.12], [0.08, 3.94, 29.01], [-8.38, 11.77, 29.2], [1.55, 5.89, 29.34], [-9.85, 9.87, 29.07], [2.65, 5.63, 31.65], [-6.69, 11.28, 30.92], [-1.33, 8.19, 7.22], [-2.57, 2.12, 7.71], [-5.62, 7.99, 9.24], [-2.81, 7.94, 9.19], [1.38, 10.01, 9.33], [-4.23, 6.0, 9.19], [-1.4, 3.98, 11.2], [-2.86, 5.95, 11.18], [-2.77, 1.96, 11.25], [-1.41, 7.91, 11.2], [0.0, 11.93, 13.2], [-2.81, 3.98, 13.2], [-4.23, 5.98, 13.2], [1.4, 9.93, 13.2], [4.23, 7.95, 15.17], [2.81, 9.94, 15.19], [-2.81, 5.96, 15.19], [-1.4, 3.98, 15.2], [0.0, 7.95, 17.18], [2.81, 7.95, 17.18], [1.4, 9.95, 17.18], [-4.23, 5.95, 17.18], [-1.4, 3.98, 19.15], [-2.81, 5.96, 19.16], [2.81, 9.94, 19.16], [4.23, 7.95, 19.18], [0.0, 11.93, 21.15], [-2.81, 3.98, 21.15], [-4.23, 5.98, 21.15], [1.4, 9.93, 21.15], [4.23, 7.95, 23.13], [2.81, 9.94, 23.14], [-2.81, 5.96, 23.14], [-1.4, 3.98, 23.15], [0.0, 7.95, 25.13], [2.81, 7.95, 25.13], [1.4, 9.95, 25.13], [-4.23, 5.95, 25.13], [-1.36, 3.96, 27.09], [-2.71, 5.96, 27.05], [2.8, 9.95, 27.1], [4.2, 7.95, 27.14], [-5.55, 4.07, 28.82], [-2.85, 3.98, 29.05], [-4.18, 6.07, 28.97], [1.33, 10.0, 29.01], [-3.22, 6.22, 31.08], [-1.44, 3.57, 30.98], [-7.61, 6.23, 43.21], [-6.72, 8.17, 42.59], [-5.33, 6.5, 41.8], [-6.74, 8.17, 40.29], [-5.34, 6.5, 39.5], [-7.51, 6.28, 38.72], [-5.29, 6.49, 37.19], [-7.44, 6.25, 36.42], [-6.57, 8.21, 35.67], [-7.48, 6.26, 34.15], [-6.56, 8.18, 33.37], [-5.1, 6.64, 32.7], [-1.47, 10.56, 43.21], [-6.21, 4.56, 42.59], [0.81, 10.84, 41.8], [-6.23, 4.55, 40.29], [0.8, 10.84, 39.5], [-1.37, 10.62, 38.72], [0.85, 10.85, 37.2], [-1.33, 10.67, 36.42], [-6.04, 4.62, 35.58], [-1.35, 10.66, 34.14], [-6.06, 4.63, 33.17], [0.99, 10.86, 32.78], [-4.54, 8.4, 43.21], [-3.65, 10.34, 42.59], [-2.26, 8.67, 41.8], [-3.67, 10.33, 40.29], [-2.27, 8.67, 39.5], [-4.44, 8.45, 38.72], [-2.21, 8.7, 37.2], [-4.39, 8.44, 36.46], [-3.52, 10.4, 35.69], [-4.35, 8.43, 34.21], [-3.54, 10.39, 33.41], [-2.12, 8.77, 32.73], [2.11, 9.12, 43.21], [-2.63, 3.11, 42.59], [-1.24, 1.44, 41.8], [-2.65, 3.11, 40.29], [-1.25, 1.44, 39.5], [2.2, 9.18, 38.72], [-1.2, 1.44, 37.2], [2.26, 9.19, 36.4], [-2.46, 3.17, 35.63], [2.28, 9.17, 34.12], [-2.44, 3.16, 33.29], [-1.02, 1.42, 32.78], [-0.96, 6.95, 43.21], [-0.08, 8.9, 42.59], [1.32, 7.23, 41.8], [-0.1, 8.89, 40.29], [1.31, 7.22, 39.5], [-0.86, 7.01, 38.72], [1.37, 7.24, 37.2], [-0.81, 7.03, 36.45], [0.07, 8.99, 35.67], [-0.78, 7.07, 34.19], [0.05, 9.01, 33.36], [1.39, 7.36, 32.7], [-4.03, 4.78, 43.21], [-3.14, 6.73, 42.59], [-1.75, 5.06, 41.8], [-3.16, 6.72, 40.29], [-1.76, 5.05, 39.5], [-3.93, 4.84, 38.72], [-1.72, 5.07, 37.2], [-3.89, 4.83, 36.38], [-2.97, 6.79, 35.67], [-3.87, 4.85, 34.09], [-2.95, 6.8, 33.34], [-1.53, 5.21, 32.78], [-5.56, 15.62, 43.21], [0.95, 1.67, 42.59], [-8.91, 7.95, 41.8], [0.93, 1.66, 40.29], [-8.92, 7.95, 39.5], [-5.46, 15.68, 38.72], [-8.85, 7.95, 37.19], [-5.42, 15.68, 36.45], [1.1, 1.72, 35.68], [-5.41, 15.66, 34.19], [1.11, 1.69, 33.39], [-8.74, 8.01, 32.7], [2.62, 5.5, 43.21], [3.5, 7.45, 42.59], [-6.35, 13.73, 41.8], [3.48, 7.44, 40.29], [-6.36, 13.73, 39.5], [2.72, 5.56, 38.72], [-6.32, 13.73, 37.21], [2.77, 5.57, 36.45], [3.66, 7.51, 35.64], [2.75, 5.56, 34.22], [3.63, 7.46, 33.28], [-6.12, 13.89, 32.64], [-0.45, 3.34, 43.21], [0.44, 5.28, 42.59], [1.83, 3.61, 41.8], [0.42, 5.27, 40.29], [1.82, 3.61, 39.5], [-0.35, 3.39, 38.72], [1.87, 3.61, 37.2], [-0.31, 3.39, 36.44], [0.58, 5.35, 35.7], [-0.27, 3.4, 34.18], [0.61, 5.39, 33.42], [1.85, 3.64, 32.76], [-5.05, 12.01, 43.21], [-4.16, 13.96, 42.59], [-2.77, 12.29, 41.8], [-4.18, 13.95, 40.29], [-2.78, 12.28, 39.5], [-4.95, 12.07, 38.72], [-2.78, 12.29, 37.21], [-4.95, 12.06, 36.42], [-4.02, 14.01, 35.68], [-4.98, 12.07, 34.15], [-4.03, 14.01, 33.39], [-2.76, 12.31, 32.73], [-8.12, 9.84, 43.21], [-7.23, 11.79, 42.59], [-5.84, 10.12, 41.8], [-7.25, 11.78, 40.29], [-5.85, 10.11, 39.5], [-8.02, 9.9, 38.72], [-5.8, 10.11, 37.2], [-7.96, 9.91, 36.4], [-7.1, 11.85, 35.62], [-7.94, 9.92, 34.1], [-7.14, 11.93, 33.2], [-5.64, 10.07, 32.77]], "largest_force_eV_per_A": 0.057}, "notes_on_the_results": {"warnings": ["Cu₃NbSe₄'s bare levels, and so the dipole, are those of its partly filled plane, and may be far from a real surface's. So may the line-up, where the crystals hardly bond.", "The crystals have begun to react or mix, and the values include that. These atoms have lost at least half of their shortest bonds to their own crystal, and are bonded to the other: 1 Cu of Cu₃NbSe₄ (from Se to Co)."]}, "run_times": ["structure search with the learned potential PET-MAD and D3 (276 atoms): 565 s on 16 vCPUs (AMD EPYC).", "r²SCAN+rVV10 potentials and edges of a bulk crystal in our DFT code (8 atoms): 6 s on 16 vCPUs (AMD EPYC).", "HSE06 band edges of a bulk crystal in our DFT code (8 atoms): 23 s on 16 vCPUs (AMD EPYC).", "r²SCAN+rVV10 relaxation of a slab in our DFT code, 3 runs (132 to 276 atoms): 191 to 2,864 s each on 16 vCPUs (AMD EPYC, Intel Xeon).", "r²SCAN+rVV10 single point of a slab in our DFT code (276 atoms): 1,412 s on 60 vCPUs (Intel Xeon).", "r²SCAN+rVV10 single point of a slab in our DFT code, 2 runs (132 to 144 atoms): 205 to 328 s each on 16 vCPUs (Intel Xeon)."]}